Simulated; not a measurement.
{"series": "Pairs of C on a site of O with a defect on a site of O in polar Hf0.5Zr0.5O2 with its cations ordered, at the charge 0", "what_changes": "the partner", "about": "These values are gathered from the members' own records, and the series may have further members that aren't given here. A pair of members is compared in the methods that have both. The methods disagree on it if two put it in opposite orders, each by more than any stated margin, and it's otherwise too close to tell if one is within that margin. Signs are counted likewise. A percentage is null where the mean size is within the margin. Agreement between methods doesn't show that they're right.", "quantities": [{"quantity": "the relaxation volume, in Å³", "methods_and_checks": ["Plane-wave PAW DFT, from supercells' stresses, with each method on its own lattice. Against measurements, and as a share of their mean size, HSE06 missed the volumes of 12 dopants in Si, Ge, GaAs and diamond by 20% on average, the pressure shifts of 16 levels in Si, Ge, GaAs and InP by 19%, and the traceless dipoles of 6 defects in Si and diamond by 26%, with every clear sign right. Most of those levels' shifts are largely the band's own. No other host was checked, and so no oxide or nitride."], "members": [{"member": "C on a site of O", "HSE06": 7.5, "DD-r²SCAN": 7.4, "r²SCAN": 7.3}, {"member": "N on a site of O", "HSE06": 3.5, "DD-r²SCAN": 3.3, "r²SCAN": 3.3}, {"member": "a vacancy of O", "HSE06": 3.7, "DD-r²SCAN": 4.1, "r²SCAN": 4.1}], "agreement": {"margin": 0.7, "all methods": {"on_each_member's_sign": {"agree": 3, "disagree": 0}, "on_each_pair's_order": {"agree": 2, "disagree": 0, "too_close_to_tell": 1}}, "DD-r²SCAN against HSE06": {"on_each_member's_sign": {"agree": 3, "disagree": 0}, "on_each_pair's_order": {"agree": 2, "disagree": 0, "too_close_to_tell": 1}, "mean_difference": 0.0333, "mean_absolute_difference_as_percent_of_the_mean_size": 4.8, "mean_absolute_difference_in_changes_between_members_as_percent_of_their_mean_size": 15.0}, "r²SCAN against HSE06": {"on_each_member's_sign": {"agree": 3, "disagree": 0}, "on_each_pair's_order": {"agree": 2, "disagree": 0, "too_close_to_tell": 1}, "mean_difference": 0.0, "mean_absolute_difference_as_percent_of_the_mean_size": 5.4, "mean_absolute_difference_in_changes_between_members_as_percent_of_their_mean_size": 15.0}}}]}